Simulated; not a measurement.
{"property": "local vibrational modes of a defect", "host": "SiGe, ordered as zinc blende (the real alloy is random)", "formula": "SiGe", "defect": "P on a site of Si paired with an interstitial H", "symbol": "P_Si–H_i", "charge": "0", "space_group_of_the_host": "F-43m", "series": ["Local modes of an interstitial H paired with another defect, in SiGe, ordered as zinc blende (the real alloy is random)", "Local modes of P_Si–H_i in SiGe, ordered as zinc blende (the real alloy is random), by charge", "Local modes of P_Si–H_i(0) across hosts"], "method": "Every value is calculated by DFT, and not measured, in the plane-wave PAW program VASP 6.6.1, and is in the meta-GGA r²SCAN unless it's under another method's name. The cell has 64 sites, on the lattice of r²SCAN in our DFT code, with a shifted 2×2×2 k-mesh, a cutoff of 500 eV and the PAW files Ge_d, H_GW, P_GW and Si. Each run began with a rough one in PBEsol. The form and spin that it starts from were the lowest at this charge in HSE06, in a search of many sites, shapes and spins in our DFT code, on an earlier build, in which this charge is stable for some Fermi levels. That leaves out states whose carrier spreads into the host's bands. Such a search misses a lower form in about 4% of cases. r²SCAN relaxed that start, and moved each light atom (H#2 and P#1) by ±0.02 Å along three axes. The other force constants began as the perfect supercell's in r²SCAN, with guessed springs for new bonds. Those that a local mode needs were then calculated, by further moves along it, until at least 95% of it lay along calculated moves. That analysis is by our own code. To compare methods, the GGAs PBEsol and RPBE were each set to relax the defect in that cell, and to move it there along the highest of those modes, up to three (only the highest of a degenerate set), allowing for a small change in their shape. All keep that one lattice. Each method's own would change its values. A stretch's anharmonic levels solve Schrödinger's equation on r²SCAN's curve along that mode alone. That leaves out its coupling to bends, rotation and the neighbours' own motion, which matters most for H between two atoms or in a strong hydrogen bond. There is no dispersion term, spin–orbit coupling, temperature or zero-point expansion of the lattice.", "lab_check": "For modes of H, r²SCAN passed a check against 43 measured lines, mostly stretches, in Si, Ge, III–V and II–VI compounds and oxides. Taking the anharmonic fundamental where one is given, it was 3.3% off on average and 12% at worst, and its changes between defects in one host were 15% off, with the right sign in all 61 that were over 3%. Ten of those stretches have only a harmonic value, which was 5% too high on average. With the same anharmonic shifts, HSE06 was about 4% off (mostly too high), PBEsol 6% (mostly too low) and RPBE 3%. For modes of heavier atoms, r²SCAN passed a check against 45 measured lines in semiconductors, with none in an oxide. It found no mode for one. Its harmonic values of the rest were 2.0% off on average and 9% at worst, and its changes between defects in one host were 8% off, with the right sign in 269 of the 270 that were over 3%. HSE06 was about 2% off, and PBEsol and RPBE 3 to 4% too low. Over both H and heavier atoms, 45 isotope shifts were 4.6% off. Most of the measured lines were read in abstracts, reviews and tables, and no mode in a gap of the host's bands was among them.", "known_error": "No larger cell was tried in this host. In silicon, a cell of this size with this k-mesh mostly gave wavenumbers up to 3% lower than one of 216 sites, and another structure for H beside Pt or Ag. Harder PAW files at 950 eV changed 115 defects' modes by 0.5% on average and 7% at most. Moving every atom changed three defects' by at most 0.2%. A mode near a band's edge can count as local in one cell and not in another, and one can be missed if it's weakly localised, above all in a gap, or if it lies mostly on a displaced neighbour. Under 1,000 cm⁻¹ HSE06's values, which come from its forces, are now and then rough. ", "definitions": "A local mode here lies outside the perfect crystal's phonon bands (over 1% above their top, or in a gap and 2.5% clear of them), and has at least 30% of its kinetic energy on the light atoms and their neighbours. The defect's other atoms may have modes of their own, which are given apart, and only where they were calculated and lie over 2% above the bands. The point group is that of the atoms within about 3 Å of the defect, to 0.05 Å. Modes that it makes degenerate are given as one, at their mean, since the cell's shape and its k-points can split them, and can lower the point group too. Wavenumbers are harmonic unless they're called anharmonic, and are for each element's commonest isotope. Whether a mode shows in infrared absorption or Raman scattering isn't calculated. A light atom's force constants and own wavenumbers are with every other atom held, along its three principal axes, and aren't lines of a spectrum. Its quartiles are those of the wavenumbers among which its kinetic energy along that axis is shared once all atoms move. Inside the host's bands these are rough, since they rest mostly on the perfect crystal's force constants, and are no sharp lines. A small v is a vacancy.", "notes": ["The perfect host's force constants were calculated with the PAW file Ge_d_GW in place of Ge_d.", "In a cell of 64 sites with one k-point the highest compared wavenumber moved by +7%, so the methods aren't compared there, and HSE06 wasn't run.", "Its values may then still depend on the cell's size and the k-points."], "structure_in_r²SCAN": {"shape": "One P lies 0.52 Å from a 4-fold site of Si, with 1 H at 1.49 Å and 4 Ge at 2.38 to 2.72 Å. One H lies between the sites, with 1 P at 1.49 Å, 3 Si at 2.59 Å and 6 Ge at 2.64 to 3.02 Å. Those two atoms are 1.49 Å apart.", "point_group": "C3v", "atoms_Å": {"P#1": "0.000 0.000 0.000", "H#2": "-0.861 0.862 -0.860", "Ge#3": "1.751 1.143 -1.144", "Ge#4": "-1.143 1.144 1.750", "Ge#5": "-1.143 -1.751 -1.143", "Ge#6": "1.571 -1.570 1.570"}, "largest_force_left_eV/Å": 0.006}, "electrons_in_r²SCAN": {"net_spin_μB": 0, "least_gap_within_one_spin_at_the_k_point_eV": 1.16, "energies_of_other_net_spins_above_it_unrelaxed_eV": {"2 μB": 1.19}}, "top_of_the_host's_phonon_bands_in_r²SCAN": "416 cm⁻¹, from the force constants of a perfect cell of 216 sites.", "local_modes": [{"r²SCAN_wavenumber_cm⁻¹": 1775, "degeneracy": 1, "lies": "327% above the host's phonon bands", "motion": "It mainly stretches P#1–H#2.", "shares_of_its_kinetic_energy": {"H#2": 0.98, "P#1": 0.02}, "moves_for_a_longest_of_1": {"H#2": "-0.58 0.58 -0.58"}, "changes_of_bonds_with_those_moves": {"P#1–H#2": 1.03}, "direction_of_H#2's_move": "0° from a ⟨111⟩ direction", "isotopes_in_r²SCAN": [{"change": "D in place of H at H#2", "wavenumber_cm⁻¹": 1269, "shift_cm⁻¹": -505.6, "ratio_of_H's_to_D's": 1.398}], "anharmonic_in_r²SCAN": {"fundamental_cm⁻¹": "not given, as the stretch pulls on the neighbours too hard for one coordinate to describe it, which makes its harmonic value rough too", "change_in_P#1–H#2_in_Å_and_energy_in_eV": ["-0.355 1.546", "-0.177 0.261", "0.000 0.000", "0.177 0.124", "0.355 0.353", "0.532 0.588", "0.710 0.805"]}, "by_method_cm⁻¹": {"r²SCAN": 1775, "PBEsol": 1576, "RPBE": 1643}, "methods'_range_as_%_of_their_mean": 12.0}, {"r²SCAN_wavenumber_cm⁻¹": 897, "degeneracy": 2, "split_in_this_cell_into_cm⁻¹": [899, 895], "lies": "116% above the host's phonon bands", "motion": "H#2 moves across its bond to P#1: a bend, or wag.", "shares_of_its_kinetic_energy": {"H#2": 0.98}, "isotopes_in_r²SCAN": [{"change": "D in place of H at H#2", "wavenumber_cm⁻¹": 642, "shift_cm⁻¹": -255.2, "ratio_of_H's_to_D's": 1.398}], "by_method_cm⁻¹": {"r²SCAN": 899, "PBEsol": 808, "RPBE": 841}, "methods'_range_as_%_of_their_mean": 10.7}], "light_atoms_in_r²SCAN": [{"atom": "H#2", "neighbours_Å": {"P#1": 1.491}, "principal_axes": [{"axis": "-0.58 0.58 -0.58", "force_constant_eV/Å²": 11.4, "own_wavenumber_cm⁻¹": 1756, "quartiles_cm⁻¹": [1770, 1770, 1770]}, {"axis": "0.79 0.22 -0.58", "force_constant_eV/Å²": 2.95, "own_wavenumber_cm⁻¹": 892, "quartiles_cm⁻¹": [900, 900, 900]}, {"axis": "0.21 0.79 0.58", "force_constant_eV/Å²": 2.91, "own_wavenumber_cm⁻¹": 887, "quartiles_cm⁻¹": [890, 890, 890]}], "harmonic_zero_point_energy_saved_by_D_meV": 64}, {"atom": "P#1", "neighbours_Å": {"H#2": 1.491, "Ge#4": 2.383, "Ge#5": 2.383, "Ge#3": 2.383, "Ge#6": 2.72}, "principal_axes": [{"axis": "-0.21 -0.79 -0.57", "force_constant_eV/Å²": 15.1, "own_wavenumber_cm⁻¹": 364, "quartiles_cm⁻¹": [340, 370, 390]}, {"axis": "0.79 0.21 -0.58", "force_constant_eV/Å²": 15.1, "own_wavenumber_cm⁻¹": 364, "quartiles_cm⁻¹": [340, 370, 390]}, {"axis": "0.58 -0.57 0.58", "force_constant_eV/Å²": 13.1, "own_wavenumber_cm⁻¹": 339, "quartiles_cm⁻¹": [190, 230, 240]}]}], "bonds_by_method_Å": {"P#1–H#2": {"r²SCAN": 1.491, "PBEsol": 1.534, "RPBE": 1.518}}, "host_crystal": {"primitive_cell_Å": ["2.7734 -2.7734 0.0000", "-2.7734 0.0000 -2.7734", "2.7734 2.7734 0.0000"], "supercell_matrices": {"64 sites": [[2, 4, 2], [2, 0, 2], [2, 0, -2]]}}, "run_times": ["r²SCAN relaxation, force constants and local modes, in VASP, in the small cell, on a 2×2×2 k-mesh (65 atoms): 2,202 s on 32 vCPUs (AMD EPYC).", "r²SCAN relaxation and displacements, in VASP, in the small cell (65 atoms): 540 s on 16 vCPUs (AMD EPYC).", "PBEsol relaxation and displacements, in VASP, in the small cell, on a 2×2×2 k-mesh (65 atoms): 488 s on 32 vCPUs (Intel Xeon).", "RPBE relaxation and displacements, in VASP, in the small cell, on a 2×2×2 k-mesh (65 atoms): 733 s on 32 vCPUs (Intel Xeon).", "r²SCAN single point at another spin, in VASP, in the small cell, on a 2×2×2 k-mesh (65 atoms): 550 s on 32 vCPUs (AMD EPYC)."]}